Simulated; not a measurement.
{"material": "P-42₁c Pd₄S(110) on F-43m AlSb(110)", "family": "metals on semiconductors and insulators", "design": {"substrate": "AlSb", "film": "Pd4S", "fit": 1}, "method": "One abrupt interface between two stoichiometric slabs in vacuum, at 0 K, with the film strained to the substrate. Each crystal was relaxed beforehand in r²SCAN+rVV10 in VASP. The learned potential PET-MAD ranked its faces and endings, and with D3 chose the arrangement, and but for a ferromagnet set the film's thinning and inner displacements and each slab's far face, which DFT holds as they are. r²SCAN+rVV10 in our DFT code (PAW, 480 eV, dipole correction) relaxed up to 6 Å on each side of the interface, and the same atoms of each slab alone, for up to three pairs of endings. The values are those of the pair with the highest work of separation less what its two cuts cost in the potential. Band edges are those of the unstrained bulk crystals in HSE06, plus any spin–orbit shift from r²SCAN in VASP, lined up by the atoms' potentials in each slab's middle, and followed to the interface along any field there.", "check_against_measurements": {"summary": "The barriers were compared with published measurements on 249 pairs, whatever face was measured and with a pair's two barriers related by its measured gap, and were 0.45 eV off for electrons and 0.53 for holes (root mean square), with the largest misses on wide gaps. Their differences between two substrates under one metal beat predicting none, though for electrons only narrowly without the gaps of over 5 eV, but those between two metals on one substrate didn't: they were 0.44 eV off against 0.38, though 70% of those measured at 0.2 eV or more had the right sign. The works were compared with those of 62 pairs, mostly from liquid drops on ceramics or glass and then raised by 28% (the median by which the solid metals' calculated surface energies exceed their liquids' measured surface tensions), and were 0.76 J/m² too high on average, most of all on nitrides, SiC and diamond, and their differences were worse than predicting none (1.04 against 0.54 J/m²). The dipole is unchecked. Where two metals' barriers were calculated to differ by 0.65 eV or more, the measured difference was typically a third of that, so a ranking of metals is the calculation's, and may not hold in real contacts. The 25 electron barriers that were calculated at 0.6 eV or less, with 1.5 eV or more for holes, were 0.5 eV too low on average. About a fifth of the library was added after this comparison: most of its magnets, ordered alloys and semimetals, every crystal of over 24 atoms, and those with Pr, Nd or a noble gas. Eleven electron barriers with those metals, seven of them Cr's, were then 0.77 eV off, or 0.43 without Cr on BN, which was 2.2 eV too low. Three more were stopped unfinished.", "properties": {"electron barrier": {"bar": "missed, with an error in a change of substrate of 0.63 eV, against a bar of 0.40 and 1.31 for predicting no change", "least_change_taken_as_resolved": "0.65 eV"}, "hole barrier": {"bar": "missed, with an error in a change of substrate of 0.80 eV, against a bar of 0.40 and 1.71 for predicting no change", "least_change_taken_as_resolved": "0.8 eV"}}, "failed": {"a barrier's change between two metals on one substrate": "an error of 0.44 eV, against a bar of 0.40 and 0.38 for predicting no change", "work of separation": "an error in a change of 1.04 J/m², against a bar of 0.45 and 0.54 for predicting no change"}}, "warnings": ["Nothing tests whether the two crystals would react, or whether this interface could be grown. Other faces, endings or oxygen contents can give very different values."], "caution": "Some of these results are doubtful; see the notes after them.", "substrate": {"formula": "AlSb", "space_group": "F-43m", "lattice_lengths_A": [6.165, 6.165, 6.165], "face": "(110)", "cells_in_the_ending": 1, "outer_planes_before_relaxing": "AlSb, AlSb at 2.2 Å", "hse06_gap_eV": 1.55, "spin_orbit_coupling_included": true, "bare_ionisation_energy_eV": 5.07, "bare_electron_affinity_eV": 3.52}, "film": {"formula": "Pd4S", "space_group": "P-42_1c", "lattice_lengths_A": [5.136, 5.136, 5.599], "face": "(110)", "cells_in_the_ending": 1, "outer_planes_before_relaxing": "Pd₂, Pd₂ at 0.6 Å, Pd₂ at 1.7 Å, S₂ at 2.1 Å", "bare_work_function_eV": 4.95}, "fit": "2 cells of Pd₄S(110) on 3 of AlSb(110), with [1-10] along [1-1-2], in 80.6 Å² and 146 atoms; the film is strained by +4.0% and −4.6% in the plane and +0.8% along its normal", "values": {"electron_barrier_eV": 1.02, "hole_barrier_eV": 0.53, "work_of_separation_J_per_m2": 3.05, "shortest_distance_across_A": 2.44, "interface_dipole_eV": 0.41}, "standard_errors": {}, "definitions": {"electron_barrier_eV": "The substrate's conduction edge less the Fermi level.", "hole_barrier_eV": "The Fermi level less the substrate's valence edge.", "work_of_separation_J_per_m2": "The energy to part the interface into two relaxed slabs, with the film still strained.", "shortest_distance_across_A": "The shortest distance between an atom of the substrate and one of the film.", "interface_dipole_eV": "How far joining raises the film's levels against the substrate's, from where a common vacuum level puts them."}, "search": ["the learned potential PET-MAD, with D3's dispersion, relaxed 32 placings of 2 pairs of endings, and has a work of separation of 2.86 J/m² for this one", "AlSb ends, before relaxing and in one cell of its face, in AlSb, AlSb at 2.2 Å", "Pd₄S ends, before relaxing and in one cell of its face, in Pd₂, Pd₂ at 0.6 Å, Pd₂ at 1.7 Å, S₂ at 2.1 Å"], "other_endings": ["in the same DFT with Pd₄S ending in Pd₂, S₂ at 0.4 Å, Pd₂ at 0.9 Å, Pd₂ at 1.9 Å, which ranks 1.62 J/m² behind: electron barrier 1.08 eV, hole barrier 0.48 eV, dipole +0.46 eV and work of separation 1.43 J/m²"], "bonding": "shortest distance across 2.44 Å (Pd–Al, the film's atom first); contacts within 1.17 times their covalent radii and 0.7 Å of both atoms' shortest: Pd–Al 31.0 per nm² at 2.44–3.02 Å, S–Al 1.2 per nm² at 2.53 Å, Pd–Sb 27.3 per nm² at 2.60–3.18 Å", "structure": {"cell_A": [[4.359, 6.165, 0.0], [-8.719, 6.165, 0.0], [0.0, 0.0, 50.4]], "symbols": "Al Sb Al Sb Al Sb Al Sb Al Sb Al Sb Al Sb Al Sb Al Sb Al Sb Al Sb Al Sb Al Sb Al Sb Al Sb Al Sb Al Sb Al Sb Al Sb Al Sb Al Sb Al Sb Al Sb Al Sb Al Sb Al Sb Al Sb Al Sb Al Sb Al Sb Al Sb Al Sb Al Sb Pd Pd S S Pd Pd Pd Pd Pd Pd Pd Pd S S Pd Pd Pd Pd Pd Pd Pd Pd S S Pd Pd Pd Pd Pd Pd Pd Pd S S Pd Pd Pd Pd Pd Pd Pd Pd S S Pd Pd Pd Pd Pd Pd Pd Pd S S Pd Pd Pd Pd Pd Pd Pd Pd S S Pd Pd Pd Pd Pd Pd Pd Pd S S Pd Pd Pd Pd Pd Pd", "substrate_atoms": 66, "positions_from_the_learned_potential_A": [[-4.37, 6.65, 7.79], [-2.18, 7.9, 6.98], [-2.18, 9.22, 9.31], [-4.36, 10.77, 9.45], [-4.36, 6.19, 11.61], [-2.18, 7.74, 11.56], [-2.18, 9.25, 13.76], [-4.36, 10.79, 13.76], [-4.36, 6.17, 15.94], [-2.18, 7.71, 15.94], [-2.18, 9.25, 18.12], [-4.36, 10.79, 18.12], [-4.36, 6.17, 20.3], [-2.18, 7.71, 20.3], [-2.18, 9.25, 22.48], [-4.36, 10.79, 22.48], [-4.36, 6.25, 24.57], [-2.19, 7.76, 24.71], [-2.2, 9.4, 26.85], [-4.19, 11.15, 26.95], [-4.17, 5.01, 29.62], [-2.39, 7.21, 28.7], [-0.01, 0.49, 7.79], [-6.54, 7.9, 6.98], [-6.54, 9.22, 9.31], [0.0, 4.61, 9.45], [-0.0, 0.02, 11.61], [-6.54, 7.74, 11.56], [-6.54, 9.25, 13.76], [0.0, 4.62, 13.76], [0.0, 0.0, 15.94], [-6.54, 7.71, 15.94], [-6.54, 9.25, 18.12], [0.0, 4.62, 18.12], [-8.72, 6.17, 20.3], [-6.54, 7.71, 20.3], [2.18, 3.08, 22.48], [0.0, 4.62, 22.48], [0.04, 0.08, 24.59], [-6.5, 7.78, 24.71], [-6.23, 9.35, 26.88], [-0.01, 4.42, 26.8], [3.8, 5.42, 29.95], [-6.51, 7.72, 29.09], [-0.01, 6.65, 7.79], [-2.18, 1.73, 6.98], [-2.18, 3.06, 9.31], [-4.36, 4.61, 9.45], [-0.0, 6.19, 11.61], [-2.18, 1.57, 11.56], [-2.18, 3.08, 13.76], [-4.36, 4.62, 13.76], [0.0, 6.17, 15.94], [-2.18, 1.54, 15.94], [-2.18, 3.08, 18.12], [-4.36, 4.62, 18.12], [0.0, 6.17, 20.3], [-2.18, 1.54, 20.3], [-2.18, 3.08, 22.48], [-4.36, 4.62, 22.48], [-0.07, 6.12, 24.7], [2.13, 7.58, 24.53], [-2.27, 2.98, 26.63], [-4.23, 4.78, 26.8], [-0.86, 4.5, 29.43], [2.13, 7.37, 28.64], [-2.0, 5.71, 43.42], [-3.77, 7.83, 43.42], [-1.46, 3.45, 43.1], [-1.46, 8.07, 43.1], [-3.81, 3.16, 42.73], [-1.97, 10.38, 42.74], [-4.11, 5.81, 41.61], [-0.21, 6.7, 41.61], [-2.4, 8.24, 40.93], [-1.93, 4.28, 40.93], [0.17, 8.84, 39.91], [-6.0, 4.74, 39.91], [0.72, 6.53, 39.44], [-3.63, 4.99, 39.44], [-1.62, 6.29, 39.0], [-4.19, 7.27, 39.0], [-1.88, 8.95, 37.97], [-2.43, 3.55, 37.96], [-4.61, 5.09, 37.28], [0.3, 7.41, 37.28], [-2.01, 5.73, 36.26], [-3.8, 7.83, 36.26], [-1.45, 3.44, 35.8], [-1.45, 8.06, 35.8], [-3.8, 3.21, 35.33], [-2.01, 10.35, 35.33], [-4.1, 5.87, 34.37], [-0.27, 6.56, 34.3], [-2.48, 8.0, 33.56], [-1.88, 4.33, 33.58], [0.09, 8.74, 32.62], [-6.1, 4.77, 32.51], [0.85, 6.53, 32.32], [-3.81, 4.82, 32.4], [-2.21, 5.89, 31.16], [-4.74, 7.01, 30.9], [-2.09, 8.75, 30.78], [-2.65, 3.2, 30.42], [-0.38, 9.01, 28.53], [0.06, 6.83, 30.15], [-6.36, 8.79, 43.42], [0.59, 4.75, 43.42], [-5.82, 6.53, 43.1], [2.9, 4.99, 43.1], [-8.17, 6.25, 42.73], [2.39, 7.3, 42.74], [0.25, 2.73, 41.61], [-4.57, 9.78, 41.61], [1.96, 5.15, 40.93], [-6.29, 7.36, 40.93], [-4.19, 11.92, 39.91], [-1.64, 1.66, 39.91], [-3.64, 9.61, 39.44], [0.73, 1.91, 39.44], [-5.98, 9.37, 39.0], [0.17, 4.19, 39.0], [2.48, 5.87, 37.97], [-6.79, 6.63, 37.96], [-0.25, 2.0, 37.28], [-4.06, 10.49, 37.28], [-6.37, 8.82, 36.26], [0.56, 4.75, 36.26], [-5.81, 6.52, 35.8], [2.91, 4.98, 35.8], [-8.16, 6.29, 35.33], [2.35, 7.27, 35.33], [0.32, 2.82, 34.34], [-4.55, 9.73, 34.35], [2.04, 5.06, 33.6], [-6.14, 7.48, 33.5], [-4.18, 12.0, 32.27], [-1.62, 1.66, 32.61], [-3.64, 9.57, 32.29], [0.77, 2.01, 32.29], [-5.77, 9.66, 31.37], [0.21, 4.27, 31.65], [1.63, 4.39, 29.04], [-6.7, 5.12, 29.68], [-0.17, 1.86, 30.15], [-4.28, 9.26, 28.86]], "relaxed_positions_A": [[-4.37, 6.65, 7.79], [-2.18, 7.9, 6.98], [-2.18, 9.22, 9.31], [-4.36, 10.77, 9.45], [-4.36, 6.19, 11.61], [-2.18, 7.74, 11.56], [-2.18, 9.25, 13.76], [-4.36, 10.79, 13.76], [-4.36, 6.17, 15.94], [-2.18, 7.71, 15.94], [-2.18, 9.25, 18.12], [-4.36, 10.79, 18.12], [-4.36, 6.17, 20.3], [-2.18, 7.71, 20.3], [-2.18, 9.25, 22.48], [-4.36, 10.79, 22.48], [-4.4, 6.18, 24.61], [-2.23, 7.73, 24.7], [-2.32, 9.28, 26.9], [-4.36, 11.08, 26.84], [-4.67, 4.52, 30.22], [-2.56, 7.12, 28.82], [-0.01, 0.49, 7.79], [-6.54, 7.9, 6.98], [-6.54, 9.22, 9.31], [0.0, 4.61, 9.45], [-0.0, 0.02, 11.61], [-6.54, 7.74, 11.56], [-6.54, 9.25, 13.76], [0.0, 4.62, 13.76], [0.0, 0.0, 15.94], [-6.54, 7.71, 15.94], [-6.54, 9.25, 18.12], [0.0, 4.62, 18.12], [-8.72, 6.17, 20.3], [-6.54, 7.71, 20.3], [2.18, 3.08, 22.48], [0.0, 4.62, 22.48], [-0.02, 0.14, 24.55], [-6.52, 7.77, 24.68], [-6.42, 9.25, 26.9], [-0.1, 4.38, 26.81], [4.1, 5.33, 29.99], [-6.57, 7.61, 29.05], [-0.01, 6.65, 7.79], [-2.18, 1.73, 6.98], [-2.18, 3.06, 9.31], [-4.36, 4.61, 9.45], [-0.0, 6.19, 11.61], [-2.18, 1.57, 11.56], [-2.18, 3.08, 13.76], [-4.36, 4.62, 13.76], [0.0, 6.17, 15.94], [-2.18, 1.54, 15.94], [-2.18, 3.08, 18.12], [-4.36, 4.62, 18.12], [0.0, 6.17, 20.3], [-2.18, 1.54, 20.3], [-2.18, 3.08, 22.48], [-4.36, 4.62, 22.48], [-0.1, 6.11, 24.73], [2.06, 7.67, 24.59], [-2.43, 2.99, 26.77], [-4.32, 4.96, 26.99], [-0.73, 4.58, 29.47], [2.23, 7.32, 28.69], [-1.86, 5.72, 43.44], [-3.63, 7.85, 43.44], [-1.32, 3.46, 43.12], [-1.32, 8.09, 43.12], [-3.67, 3.18, 42.76], [-1.83, 10.4, 42.76], [-3.97, 5.83, 41.63], [-0.07, 6.72, 41.63], [-2.26, 8.25, 40.96], [-1.78, 4.3, 40.96], [0.31, 8.85, 39.93], [-5.86, 4.76, 39.94], [0.87, 6.54, 39.47], [-3.49, 5.0, 39.47], [-1.48, 6.31, 39.02], [-4.05, 7.29, 39.02], [-1.74, 8.97, 37.99], [-2.28, 3.56, 37.99], [-4.46, 5.1, 37.31], [0.45, 7.43, 37.31], [-1.87, 5.75, 36.29], [-3.66, 7.85, 36.29], [-1.31, 3.46, 35.82], [-1.3, 8.08, 35.82], [-3.65, 3.22, 35.36], [-1.87, 10.37, 35.35], [-3.93, 5.9, 34.42], [-0.14, 6.61, 34.34], [-2.36, 8.03, 33.5], [-1.67, 4.35, 33.63], [0.17, 8.74, 32.6], [-5.95, 4.85, 32.47], [0.95, 6.5, 32.34], [-3.62, 4.79, 32.52], [-2.17, 5.91, 31.19], [-4.65, 6.97, 30.68], [-2.02, 8.88, 30.72], [-2.54, 3.21, 30.4], [-0.31, 8.92, 28.37], [0.12, 6.91, 30.2], [-6.22, 8.8, 43.44], [0.73, 4.76, 43.44], [-5.68, 6.55, 43.12], [3.04, 5.0, 43.12], [-8.03, 6.26, 42.76], [2.53, 7.32, 42.76], [0.39, 2.75, 41.63], [-4.43, 9.8, 41.63], [2.1, 5.17, 40.96], [-6.14, 7.38, 40.96], [-4.05, 11.94, 39.93], [-1.5, 1.67, 39.94], [-3.49, 9.63, 39.47], [0.87, 1.92, 39.47], [-5.84, 9.39, 39.02], [0.31, 4.21, 39.02], [2.62, 5.88, 37.99], [-6.64, 6.65, 37.99], [-0.11, 2.02, 37.31], [-3.91, 10.51, 37.31], [-6.23, 8.83, 36.29], [0.7, 4.77, 36.29], [-5.67, 6.54, 35.82], [3.06, 5.0, 35.82], [-8.01, 6.31, 35.36], [2.49, 7.29, 35.35], [0.48, 2.81, 34.37], [-4.41, 9.73, 34.39], [2.12, 5.03, 33.64], [-5.97, 7.5, 33.53], [-4.14, 11.99, 32.38], [-1.56, 1.7, 32.66], [-3.55, 9.65, 32.31], [0.93, 1.98, 32.31], [-5.68, 9.56, 31.39], [0.31, 4.25, 31.66], [1.79, 4.61, 28.97], [-6.64, 4.94, 28.74], [-0.14, 1.76, 30.26], [-4.39, 9.21, 28.75]], "largest_force_eV_per_A": 0.032}, "notes_on_the_results": {"known_limit": "The crystals have begun to react or mix, which the values include, where atoms have lost at least half of their shortest bonds to their own crystal and are bonded to the other: 1 Al of AlSb (from Sb to Pd) and 3 Pd of Pd₄S (from S to Al). Against measurements of liquid metals on crystals with a gap, this method's works of separation did worse than predicting no change. They are those of ideal, clean faces, and can be many times the measured ones, above all on diamond, SiC and nitrides. Where a line on other endings gives only their values, their warnings weren't printed. Such an ending may have a field, charge in its bands, next to no gap or rearranged atoms, as about half of those in a test of junctions did. Our DFT code often warns that a k-mesh, which is shifted off Γ, lacks the crystal's symmetry. For 107 bulk crystals with that warning, the HSE06 gaps were within 0.1 eV of VASP's. Its effect on the slabs is untested.", "warnings": ["The interface has rearranged, moving an atom of Al in AlSb by 2.1 Å and an atom of Pd in Pd₄S by 2.9 Å. The work includes that, and another search could end elsewhere."]}, "run_times": ["structure search with the learned potential PET-MAD and D3 (146 atoms): 429 s on 16 vCPUs (AMD EPYC).", "r²SCAN+rVV10 potentials and edges of a bulk crystal in our DFT code (2 atoms): 8 s on 16 vCPUs (AMD EPYC).", "HSE06 band edges of a bulk crystal in our DFT code (2 atoms): 15 s on 16 vCPUs (AMD EPYC).", "r²SCAN+rVV10 relaxation of a slab in our DFT code, 5 runs (66 to 146 atoms): 75 to 694 s each on 16 vCPUs (AMD EPYC, Intel Xeon).", "r²SCAN+rVV10 single point of a slab in our DFT code, 5 runs (66 to 146 atoms): 58 to 424 s each on 16 vCPUs (AMD EPYC, Intel Xeon)."]}